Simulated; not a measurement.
{"reaction": "PtCl2(CO)2 + SiH4 → PtH(SiH3)Cl2(CO)2", "what": "Oxidative addition in the gas: the metal inserts into the Si–H bond of SiH4.", "about": "One reaction of two uncharged molecules in the gas. The first is a precursor for atomic layer or chemical vapour deposition, a fragment of one or the product of its earlier exchanges, and the other a co-reactant, etchant, by-product or radical that it may meet. Such reactions run where doses overlap, and are only analogues of those on a surface. The reaction was listed by rule, so the same pair may react faster in another way, and its molecules may never have been made. Each is taken as a monomer, though some, such as BH3 and many of Al's, dimerise. Formulas show which atoms are joined, and no multiple bonds.", "method": {"program": "PySCF 2.15.1, in Gaussian basis sets with density fitting. Elements beyond Kr have scalar-relativistic core potentials, and lighter ones no relativity.", "search": "The learned potential OrbMol-v2 searched each molecule's shapes, conformers and spins. It sought the path from random guesses with the bonds half made, and by drawing the free molecules together, and followed each saddle down on both sides. Isomers of one complex are taken to interconvert freely.", "structures": "The lowest few forms of each molecule and the lowest path's saddles were relaxed in ωB97X-D3(BJ), in def2-TZVP with def2-SVP on C and H. So were that path's intermediates, and the reactants' complex and the deepest one where the potential binds them by over 34 kJ/mol, in one whole spin. That functional also gave the harmonic vibrations (by finite differences), the dipoles, the Mayer bond orders and the Hirshfeld charges, whose free atoms are spherical, spin-restricted Hartree–Fock ones.", "energies": "Single points on those structures in def2-TZVPD, with no counterpoise correction. ωB97M-V is the main method, and each molecule has the spin that is lowest in it. Open shells are unrestricted, and so is a singlet saddle, pair's complex or molecule with a partly filled d shell, where ωB97X-D3(BJ) finds that lower. Those states were tested for stability only in that functional, from which the others start. The d⁰ molecules of Cr, Ru and Os were tested too, unless a doubt says otherwise, but are taken as open shells only where all four functionals prefer that by 8 kJ/mol or more, since exact exchange favours it. Other singlet molecules are restricted and untested. r²SCAN has no exact exchange, and usually puts barriers too low. Spin–orbit coupling is left out, but for the levels of free O, OH and halogen atoms, which are from separate first-order PBE0 runs in our DFT code.", "CCSD(T)": "On restricted Hartree–Fock orbitals with a frozen core, in def2-TZVPP, plus MP2's change on going to def2-QZVPP. It isn't extrapolated to a complete basis. Transition metals' outer s and p shells, and the d shells of Ga to Br and In to I, are correlated in these valence bases with no counterpoise correction, which overbinds their saddles and complexes (by up to 26 kJ/mol, or 39%, in a few tests in MP2).", "thermal_terms": "Ideal gases at 1 bar, of rigid rotors with unscaled harmonic vibrations, each in one conformer. The entropy of modes under about 100 cm⁻¹ is damped by Grimme's formula. All the methods share these terms.", "rates": "Transition-state theory from the free reactants over each saddle, with Eckart's tunnelling. That is in series with their meeting, as hard spheres 5 Å across, and with the products' parting, by detailed balance with such a meeting (or for a single product, with its falling apart at kT/h). They're forward rates, in the limit of high pressure, with any complex in a steady state. An error of 10 kJ/mol changes one eightfold at 300 °C. The shared entropies' error can be tenfold too, and isn't in the spread."}, "known_errors": ["Against measurements on small molecules, ωB97M-V missed three of our five marks. Its reaction enthalpies are off by 7 kJ/mol on average (8%) in 27 cases with no transition metal, which passed, and by 20 (24%) in 14 with one, which missed. Its 16 rates of abstraction are off threefold on average, which passed. Its 12 other rates are off twentyfold, and their changes between like cases by 106%, which missed. The worst are its only two of transition metals: Ti(NMe2)4 with NH3 is ten million times too slow, for no known reason, and Fe(CO)4 with H2, which changes spin, 20,000 times too fast. Its 20 activation energies are off by 7 kJ/mol (42%), which missed. In that order CCSD(T), which lacks that Ti case, is off by 6%, 16%, elevenfold, eightfold and 21%. Four more cases have no calculated rate. Nearly all the rates are of silanes and germanes, and none is of Mo, W, Ru, Rh or Ir, nor of an exchange between centres, a silylation, an addition to an oxo or a transfer of O.", "In 47 random cases with a rate, most of them small, a separate search from other random starts gave one over ten times higher in 1 (2%), by 300,000 times, and over ten times lower in 2.", "DFT refines only the potential's lowest saddle for a stage, unless that fails. "], "molecules": {"PtCl2(CO)2": {"spin": "singlet", "charges_e": ["Pt +0.33"], "dipole_D": 5.68, "symmetry_number": 2}, "SiH4": {"spin": "singlet", "reacting_bonds": ["Si–H 1.48 Å, order 0.96"], "charges_e": ["Si +0.29"], "dipole_D": 0.0, "symmetry_number": 12}, "PtH(SiH3)Cl2(CO)2": {"spin": "singlet", "reacting_bonds": ["Pt–Si 2.36 Å, order 0.77", "Pt–H 1.56 Å, order 0.78"], "charges_e": ["Pt +0.34"], "dipole_D": 5.07, "symmetry_number": 1}}, "the_parted_bond_in_the_product": "Si–H 2.73 Å, order 0.06", "reaction_enthalpy_at_298_K_kJ_mol": {"ωB97M-V": 19.1, "PW6B95-D3(BJ)": 35.4, "PBE0-D3(BJ)": 29.3, "r²SCAN-D4": 32.0, "CCSD(T)": 18.7, "range": "16.7 kJ/mol, 62% of their mean size", "signs": "agree"}, "of_which_zero_point_kJ_mol": 6.7, "reaction_entropy_at_298_K_J_mol_K": -124.4, "ωB97M-V_reaction_free_energy_at_1_bar_kJ_mol": {"100 °C": 66.2, "200 °C": 79.3, "300 °C": 92.3, "400 °C": 105.2}, "paths": [{"whole_spin": "singlet", "tries": 192, "path": "The lowest found. A lower one may exist.", "stages": [{"saddle_between": "the reactants' complex and the product, by descents in DFT", "imaginary_mode_cm-1": "216i", "enthalpy_over_the_free_reactants_at_298_K_kJ_mol": {"ωB97M-V": 79.3, "PW6B95-D3(BJ)": 91.2, "PBE0-D3(BJ)": 86.6, "r²SCAN-D4": 95.1, "CCSD(T)": 87.4, "range": "15.8 kJ/mol, 18% of their mean size", "signs": "agree"}, "of_which_zero_point_kJ_mol": 1.0, "entropy_at_298_K_J_mol_K": -118.7, "parting": ["Si–H 1.61 Å, order 0.67"], "forming": ["Pt–Si 2.65 Å, order 0.32", "Pt–H 1.78 Å, order 0.25"], "charge_on_the_first_reactants_atoms_e": -0.03, "structure_Å": "Pt 0.00 0.00 0.00; C 0.58 0.44 -1.76; O 0.93 0.68 -2.81; C -1.28 1.10 1.31; O -1.96 1.73 1.94; Cl -1.81 -1.13 -0.90; Cl 1.90 1.01 0.88; Si 1.14 -2.28 0.73; H 0.27 -3.46 0.61; H 2.01 -2.16 -0.46; H 1.99 -2.32 1.95; H 0.08 -1.21 1.30"}]}], "rates": {"°C": [100, 200, 300, 400], "log10_rate_constant_cm3_per_molecule_and_s": {"ωB97M-V": [-23.8, -21.4, -19.8, -18.7], "PW6B95-D3(BJ)": [-25.5, -22.7, -20.9, -19.6], "PBE0-D3(BJ)": [-24.9, -22.2, -20.5, -19.3], "r²SCAN-D4": [-26.0, -23.2, -21.3, -19.9], "CCSD(T)": [-25.0, -22.3, -20.6, -19.3], "range": [2.2, 1.8, 1.5, 1.2]}, "ωB97M-V_log10_chance_per_collision": [-14.5, -12.1, -10.5, -9.4], "ωB97M-V_limited_at_300_°C_by": "a saddle", "ωB97M-V_tunnelling_factor_at_the_highest_saddle": [1.0, 1.0, 1.0, 1.0]}, "doubts": ["A single product has to lose its energy in collisions, so at a reactor's low pressure the rate can be far lower, or the product may fall apart in another way."], "run_times": ["search over shapes, conformers and spins, with the learned potential OrbMol-v2, 3 runs (5 to 12 atoms): 13 to 52 s each on 4 vCPUs (AMD EPYC, Intel Xeon).", "ωB97X-D3(BJ) relaxations and vibrations, and single points in four functionals, in PySCF (7 atoms): 2,332 s on 16 vCPUs (AMD EPYC).", "ωB97X-D3(BJ) relaxations and vibrations, and single points in four functionals, in PySCF (5 atoms): 24 s on 4 vCPUs (AMD EPYC).", "ωB97X-D3(BJ) relaxations and vibrations, and single points in four functionals, in PySCF (12 atoms): 1,492 s on 8 vCPUs (AMD EPYC).", "search for a reaction's path, with the learned potential OrbMol-v2, 2 runs (12 atoms): 273 to 398 s each on 16 vCPUs (AMD EPYC).", "ωB97X-D3(BJ) saddle search and vibrations, and single points in four functionals, in PySCF (12 atoms): 2,047 s on 8 vCPUs (AMD EPYC).", "CCSD(T) in a triple-zeta basis, and MP2 in that and a quadruple-zeta one, in PySCF, 2 runs (12 atoms): 1,884 to 2,385 s each on 32 vCPUs (AMD EPYC, Intel Xeon).", "CCSD(T) in a triple-zeta basis, and MP2 in that and a quadruple-zeta one, in PySCF (7 atoms): 822 s on 16 vCPUs (AMD EPYC).", "CCSD(T) in a triple-zeta basis, and MP2 in that and a quadruple-zeta one, in PySCF (5 atoms): 38 s on 4 vCPUs (AMD EPYC)."]}